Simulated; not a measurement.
{"material": "Fd-3m C(100) on P-4m2 AlGaAs₂(001) [zincblende (100)]", "family": "junctions of semiconductors and insulators", "design": {"substrate": "AlGaAs2", "film": "C", "fit": 1}, "method": "One abrupt interface between two stoichiometric slabs in vacuum, at 0 K, with the film strained to the substrate. Indices are on the axes of each space group's standard setting. Each crystal was relaxed beforehand in r²SCAN+rVV10 in VASP. The learned potential PET-MAD ranked its faces and endings, and with D3 chose the arrangement, and but for magnetic metals and some other magnets set the film's thinning and inner displacements and each slab's far face, which DFT holds as they are. r²SCAN+rVV10 in our DFT code (PAW, 480 eV, dipole correction) relaxed up to 6 Å on each side of the interface, and the same atoms of each slab alone, for up to three pairs of endings. The values are those of the pair with the highest work of separation less the cost of its two cuts, which is the potential's less what the bare slabs gain in DFT. A bare slab of diamond, Si, Ge or SiC is then run again, as a single point, from parallel and opposed spins on its atoms that lack a fourth neighbour. If that lowers it by over 0.02 J/m², the joined cell is run from the same start. The bare slab is also started with 2 µB on any atom that has only two neighbours, and relaxed from that. A cell that spin lowers by over 0.005 J/m², and leaves with a force of over 0.3 eV/Å, is relaxed again with it, and each cell's lowest state counts. That is done for the first pair of endings, and for any other that trails it by less than the first's bare slabs gain plus 0.15 J/m², and their ranking then counts each joined cell's gain too. Band edges are those of the unstrained bulk crystals in HSE06, plus any spin–orbit shift, lined up by the atoms' potentials in each slab's middle, and followed to the interface along any field there. The spin–orbit shifts of AlGaAs₂ are from r²SCAN in VASP.", "check_against_measurements": {"summary": "The valence offsets were compared with published measurements on 103 pairs, whatever face was measured, and the conduction offsets on 40, many of them derived from measured gaps. They were 0.91 and 0.93 eV off (root mean square). Half of the valence offsets were within 0.38 eV, but 19 missed by over 1 eV, and the worst by 3.9 eV. Sorted afterwards, those with a face that is said to be made neutral by a partly filled plane, or with a warning of a field, did no better than predicting no change, and those with a gap of over 6 eV were about 1.2 eV off. The work and the dipole are unchecked. About a fifth of the library was added after this comparison: most of its magnets, ordered alloys and semimetals, every crystal of over 24 atoms, and those with Pr, Nd or a noble gas.", "properties": {"valence offset": {"bar": "missed, with a mean error in a change of 0.92 eV, against a bar of 0.35 and 1.76 for predicting no change", "least_change_taken_as_resolved": "0.95 eV"}, "conduction offset": {"bar": "missed, with a mean error in a change of 0.70 eV, against a bar of 0.35 and 1.42 for predicting no change", "least_change_taken_as_resolved": "0.95 eV"}}}, "known_limit": "Our DFT code often warns that a k-mesh, which is shifted off Γ, lacks the crystal's symmetry. For 107 bulk crystals with that warning, the HSE06 gaps were within 0.1 eV of VASP's. Its effect on the slabs is untested.", "warnings": ["Under this face, AlGaAs₂'s ordered cell has planes with unlike shares of Ga and Al, where a random alloy's are alike. So its bare levels and the values belong to this ordering and ending, and needn't be the alloy's.", "AlGaAs₂ is a small ordered cell, which stands for a crystal whose mixed atoms are usually disordered. Its gap and band edges may differ from a random one's by a few tenths of an eV.", "Nothing tests how far the two crystals would react in time, or whether this interface could be grown. Other faces, endings or oxygen contents can give very different values."], "caution": "Some of these results are doubtful; see the notes after them.", "substrate": {"formula": "AlGaAs2", "space_group": "P-4m2", "lattice_lengths_A": [3.996, 3.996, 5.672], "face": "(001)", "cells_in_the_ending": 2, "outer_planes_before_relaxing": "Ga, As₂ at 1.4 Å, Al₂ at 2.8 Å", "on_the_relaxed_bare_face": "each element's outermost atom lies at a depth of 0.0 Å for Ga, 0.1 Å for As and 1.6 Å for Al", "hse06_gap_eV": 1.75, "r2scan_rvv10_gap_without_spin_orbit_coupling_eV": 1.46, "spin_orbit_coupling_included": true, "bare_ionisation_energy_eV": 5.21, "bare_electron_affinity_eV": 3.46}, "film": {"formula": "C", "space_group": "Fd-3m", "lattice_lengths_A": [3.559, 3.559, 3.559], "face": "(100)", "cells_in_the_ending": 1, "outer_planes_before_relaxing": "C, C at 0.9 Å, C at 1.8 Å, C at 2.7 Å", "note": "The lattice lengths are the unstrained crystal's, and the bare levels the strained film's.", "hse06_gap_eV": 5.3, "r2scan_rvv10_gap_without_spin_orbit_coupling_eV": 4.34, "spin_orbit_coupling_included": false, "bare_ionisation_energy_eV": 6.53, "bare_electron_affinity_eV": 1.22}, "fit": "5 cells of C(100) on 2 of AlGaAs₂(001), with [031] along [110], in 31.9 Å² and 122 atoms; the film is strained by +0.4% and +0.4% in the plane and −0.1% along its normal", "values": {"valence_offset_eV": null, "conduction_offset_eV": null, "work_of_separation_J_per_m2": null, "shortest_distance_across_A": null, "interface_dipole_eV": null, "alignment": null}, "standard_errors": {}, "definitions": {"valence_offset_eV": "The film's valence edge less the substrate's.", "conduction_offset_eV": "The film's conduction edge less the substrate's.", "work_of_separation_J_per_m2": "The energy to part the interface into two relaxed slabs, with the film still strained.", "shortest_distance_across_A": "The shortest distance between an atom of the substrate and one of the film.", "interface_dipole_eV": "How far joining raises the film's levels against the substrate's, from where a common vacuum level puts them."}, "search": ["AlGaAs₂(001) is made neutral by a partly filled outer plane, and ends, before relaxing and in 2 cells of its face, in Ga, As₂ at 1.4 Å, Al₂ at 2.8 Å", "C ends, before relaxing and in one cell of its face, in C, C at 0.9 Å, C at 1.8 Å, C at 2.7 Å", "AlGaAs₂'s indices are on its ordered cell's axes, and its (001) is the (100) face of its parent zincblende", "the far face of C, away from the interface, is capped with hydrogen, which the count of atoms includes"], "other_endings": [], "bonding": null, "structure": {"cell_A": [[3.996, 3.996, 0.0], [-3.996, 3.996, 0.0], [0.0, 0.0, 50.4]], "symbols": "Ga As As Al Al As As Ga Ga As As Al Al As As Ga Ga As As Al Al As As Ga Ga As As Al Al As As Ga C C C C C C C C C C C C C C C C H H C C C C C C C C C C C C C C C C H H C C C C C C C C C C C C C C C C H H C C C C C C C C C C C C C C C C H H C C C C C C C C C C C C C C C C H H", "substrate_atoms": 32, "positions_from_the_learned_potential_A": [[4.0, 4.0, 7.26], [0.0, 5.71, 7.31], [-0.0, 2.28, 7.31], [-2.0, 5.99, 8.8], [2.0, 5.99, 8.8], [2.0, 3.99, 10.24], [-2.0, 3.99, 10.24], [0.0, 0.0, 11.65], [0.0, 4.0, 11.65], [0.0, 5.99, 13.07], [0.0, 2.0, 13.07], [2.0, 2.0, 14.49], [-2.0, 2.0, 14.49], [2.0, 4.0, 15.9], [-2.0, 4.0, 15.9], [0.0, 0.0, 17.32], [0.0, 4.0, 17.32], [0.0, 5.99, 18.74], [0.0, 2.0, 18.74], [2.0, 2.0, 20.16], [-2.0, 2.0, 20.16], [2.0, 4.0, 21.57], [-2.0, 4.0, 21.57], [0.0, 7.95, 22.98], [-0.01, 4.05, 22.97], [0.0, 6.0, 24.55], [0.02, 2.0, 24.28], [1.88, 2.0, 25.85], [-1.86, 2.03, 25.81], [0.48, 3.52, 27.45], [-0.49, 0.54, 27.44], [-2.01, 3.98, 27.44], [-0.36, 0.97, 42.13], [2.39, 5.22, 41.3], [1.99, 4.02, 40.4], [3.19, 3.62, 39.51], [-0.41, 0.83, 38.63], [2.39, 5.22, 37.74], [1.99, 4.02, 36.85], [3.19, 3.62, 35.96], [-0.41, 0.83, 35.07], [2.39, 5.22, 34.19], [1.99, 4.02, 33.3], [3.19, 3.62, 32.42], [-0.38, 0.82, 31.52], [2.45, 5.2, 30.66], [1.99, 4.02, 29.78], [3.06, 3.25, 28.94], [-0.04, 1.92, 42.38], [-0.48, 0.59, 43.14], [-1.96, 4.16, 42.13], [-3.2, 4.42, 41.3], [0.39, 7.22, 40.4], [-2.4, 2.82, 39.51], [-2.0, 4.02, 38.63], [-3.2, 4.42, 37.74], [0.39, 7.22, 36.85], [-2.4, 2.82, 35.96], [-2.0, 4.02, 35.07], [-3.2, 4.42, 34.19], [0.39, 7.22, 33.3], [-2.39, 2.82, 32.41], [-2.0, 4.02, 31.48], [-3.19, 4.41, 30.57], [0.37, 7.12, 29.74], [1.47, 6.43, 28.91], [-1.64, 5.12, 42.38], [-2.08, 3.78, 43.14], [-1.16, 6.56, 42.13], [1.59, 2.82, 41.3], [1.19, 1.62, 40.4], [-1.6, 5.22, 39.51], [-1.21, 6.42, 38.63], [1.59, 2.82, 37.74], [1.19, 1.63, 36.85], [-1.6, 5.22, 35.96], [-1.21, 6.42, 35.07], [1.59, 2.82, 34.19], [1.19, 1.63, 33.3], [-1.61, 5.22, 32.4], [-1.22, 6.43, 31.55], [1.53, 2.85, 30.66], [1.2, 1.68, 29.69], [-1.48, 5.62, 28.9], [3.15, 3.52, 42.38], [-1.28, 6.18, 43.14], [1.24, 5.76, 42.13], [-0.01, 6.02, 41.3], [-0.41, 4.82, 40.4], [0.79, 4.42, 39.51], [1.19, 5.62, 38.63], [-0.01, 6.02, 37.74], [-0.41, 4.82, 36.85], [0.79, 4.42, 35.96], [1.19, 5.62, 35.07], [-0.01, 6.02, 34.19], [-0.41, 4.82, 33.3], [0.79, 4.42, 32.41], [1.21, 5.61, 31.55], [-0.01, 6.02, 30.72], [-0.39, 4.92, 29.74], [0.93, 4.8, 28.94], [-2.44, 2.72, 42.38], [1.12, 5.38, 43.14], [0.44, 3.36, 42.13], [-0.81, 3.62, 41.3], [-1.21, 2.42, 40.4], [-0.01, 2.02, 39.51], [0.39, 3.22, 38.63], [-0.81, 3.62, 37.74], [-1.21, 2.42, 36.85], [-0.01, 2.02, 35.96], [0.39, 3.22, 35.07], [-0.81, 3.62, 34.19], [-1.21, 2.42, 33.3], [-0.01, 2.02, 32.41], [0.37, 3.23, 31.52], [-0.82, 3.64, 30.57], [-1.21, 2.37, 29.69], [-0.0, 2.03, 28.79], [0.76, 4.32, 42.38], [0.32, 2.98, 43.14]], "relaxed_positions_A": [[4.0, 4.0, 7.26], [0.0, 5.71, 7.31], [-0.0, 2.28, 7.31], [-2.0, 5.99, 8.8], [2.0, 5.99, 8.8], [2.0, 3.99, 10.24], [-2.0, 3.99, 10.24], [0.0, 0.0, 11.65], [0.0, 4.0, 11.65], [0.0, 5.99, 13.07], [0.0, 2.0, 13.07], [2.0, 2.0, 14.49], [-2.0, 2.0, 14.49], [2.0, 4.0, 15.9], [-2.0, 4.0, 15.9], [0.0, 0.0, 17.32], [0.0, 4.0, 17.32], [0.0, 5.99, 18.74], [0.0, 2.0, 18.74], [2.0, 2.0, 20.16], [-2.0, 2.0, 20.16], [2.0, 4.0, 21.57], [-2.0, 4.0, 21.57], [0.0, 7.94, 22.99], [-0.0, 4.05, 22.99], [-0.0, 6.0, 24.55], [-0.0, 2.0, 24.27], [1.86, 1.9, 25.82], [-1.86, 2.11, 25.82], [0.5, 3.48, 27.46], [-0.5, 0.53, 27.46], [-2.0, 4.0, 27.46], [-0.35, 0.95, 42.15], [2.4, 5.2, 41.31], [2.0, 4.0, 40.41], [3.2, 3.6, 39.53], [-0.4, 0.81, 38.64], [2.4, 5.2, 37.76], [2.0, 4.0, 36.87], [3.2, 3.6, 35.98], [-0.4, 0.81, 35.09], [2.4, 5.2, 34.2], [2.0, 4.0, 33.31], [3.2, 3.6, 32.43], [-0.37, 0.8, 31.53], [2.46, 5.18, 30.67], [2.0, 4.01, 29.78], [3.06, 3.24, 28.95], [-0.04, 1.9, 42.4], [-0.47, 0.57, 43.16], [-1.95, 4.14, 42.15], [-3.2, 4.4, 41.31], [0.4, 7.2, 40.41], [-2.4, 2.81, 39.53], [-2.0, 4.0, 38.64], [-3.2, 4.4, 37.76], [0.4, 7.2, 36.87], [-2.4, 2.81, 35.98], [-2.0, 4.0, 35.09], [-3.2, 4.4, 34.2], [0.4, 7.2, 33.31], [-2.39, 2.81, 32.42], [-2.0, 4.0, 31.49], [-3.19, 4.39, 30.59], [0.37, 7.11, 29.76], [1.47, 6.44, 28.91], [-1.64, 5.1, 42.4], [-2.07, 3.76, 43.16], [-1.15, 6.54, 42.15], [1.6, 2.8, 41.31], [1.2, 1.6, 40.41], [-1.6, 5.2, 39.53], [-1.2, 6.4, 38.64], [1.6, 2.81, 37.76], [1.2, 1.61, 36.87], [-1.6, 5.2, 35.98], [-1.2, 6.4, 35.09], [1.6, 2.81, 34.2], [1.2, 1.61, 33.31], [-1.61, 5.2, 32.42], [-1.22, 6.41, 31.56], [1.54, 2.83, 30.67], [1.21, 1.65, 29.7], [-1.47, 5.56, 28.91], [3.16, 3.5, 42.4], [-1.27, 6.16, 43.16], [1.25, 5.74, 42.15], [-0.0, 6.0, 41.31], [-0.4, 4.8, 40.41], [0.8, 4.4, 39.53], [1.2, 5.6, 38.64], [-0.0, 6.0, 37.76], [-0.4, 4.8, 36.87], [0.8, 4.4, 35.98], [1.2, 5.6, 35.09], [-0.0, 6.0, 34.2], [-0.4, 4.8, 33.31], [0.8, 4.4, 32.43], [1.22, 5.6, 31.56], [0.0, 6.0, 30.73], [-0.38, 4.89, 29.76], [0.93, 4.76, 28.95], [-2.43, 2.7, 42.4], [1.12, 5.36, 43.16], [0.45, 3.35, 42.15], [-0.8, 3.6, 41.31], [-1.2, 2.4, 40.41], [-0.0, 2.01, 39.53], [0.4, 3.2, 38.64], [-0.8, 3.6, 37.76], [-1.2, 2.41, 36.87], [-0.0, 2.01, 35.98], [0.4, 3.21, 35.09], [-0.8, 3.6, 34.2], [-1.2, 2.41, 33.31], [-0.0, 2.01, 32.42], [0.37, 3.21, 31.53], [-0.81, 3.62, 30.58], [-1.21, 2.36, 29.7], [0.0, 2.01, 28.81], [0.76, 4.3, 42.4], [0.32, 2.96, 43.16]], "largest_force_eV_per_A": 0.144}, "spins_of_the_dangling_bonds": ["from a start with 2 µB on any atom with only two neighbours, and in our DFT code's spheres, the 5 atoms with dangling bonds on C's joining face keep 0.16 to 0.64 µB, of both signs, when it's bare, and next to none in the joined cell, which started with parallel spins", "spin on the dangling bonds of its joining face lowers C's bare slab by 0.17 J/m², once it's relaxed again", "starting the dangling bonds with spin lowers the joined cell by next to nothing"], "notes_on_the_results": {"warnings": ["AlGaAs₂'s bare levels, and so the dipole, are those of its partly filled plane, and may be far from a real surface's. So may the line-up, where the crystals hardly bond.", "Alone, the slab of C has states deep in its gap, as a face that isn't fully reconstructed does. Its bare levels, the dipole and the work may therefore be far from a real surface's, and so may the line-up where the crystals hardly bond.", "The joined cell has rearranged, moving an atom of As in AlGaAs₂ by 2.6 Å, and another search could end elsewhere.", "Alone, the slab of AlGaAs₂ has rearranged, moving an atom of Ga by 1.2 Å. Its bare levels are that slab's, and the work is measured against it.", "The dangling bonds' spins were started only in the collinear ways that the method names, on structures that were found without them. r²SCAN often favours magnetism too much, and the real face may have none.", "The bare face of C has an atom with only two neighbours. Such an atom's two spins can lie parallel or paired at nearly the same energy, with quite different levels."], "why_null": "Values of work_of_separation_J_per_m2, valence_offset_eV, conduction_offset_eV, shortest_distance_across_A, interface_dipole_eV, alignment and bonding that aren't known to be sound are left out."}, "run_times": ["structure search with the learned potential PET-MAD and D3 (122 atoms): 534 s on 16 vCPUs (AMD EPYC).", "r²SCAN+rVV10 potentials and edges of a bulk crystal in our DFT code, 2 runs (2 to 4 atoms): 7 s each on 16 vCPUs (AMD EPYC, Intel Xeon).", "HSE06 band edges of a bulk crystal in our DFT code, 2 runs (2 to 4 atoms): 4 to 9 s each on 16 vCPUs (AMD EPYC).", "r²SCAN+rVV10 relaxation of a slab in our DFT code, 3 runs (32 to 122 atoms): 69 to 714 s each on 16 vCPUs (Intel Xeon).", "r²SCAN+rVV10 single point of a slab in our DFT code, 3 runs (32 to 122 atoms): 33 to 79 s each on 16 vCPUs (Intel Xeon).", "r²SCAN+rVV10 single point of a slab, from further starts of its spins, in our DFT code, 6 runs (90 to 122 atoms): 40 to 120 s each on 16 vCPUs (AMD EPYC).", "r²SCAN+rVV10 relaxation of a slab, from further starts of its spins, in our DFT code, 5 runs (90 atoms): 401 to 1,300 s each on 16 vCPUs (AMD EPYC, Intel Xeon).", "HSE06 band edges of AlGaAs₂, at listed points and over the zone, in our DFT code (4 atoms): 11 s on 16 vCPUs (AMD EPYC).", "HSE06 band edges of C, at listed points and over the zone, in our DFT code (2 atoms): 6 s on 16 vCPUs (AMD EPYC)."]}